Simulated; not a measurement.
{"material": "R-3m Sr₃V₂O₈(01-12) on R-3m KErTe₂(10-14)", "family": "junctions of semiconductors and insulators", "design": {"substrate": "KErTe2", "film": "Sr3V2O8", "fit": 1}, "method": "One abrupt interface between two stoichiometric slabs in vacuum, at 0 K, with the film strained to the substrate. Indices are on the axes of each space group's standard setting. Each crystal was relaxed beforehand in r²SCAN+rVV10 in VASP. The learned potential PET-MAD ranked its faces and endings, and with D3 chose the arrangement, and but for magnetic metals and some other magnets set the film's thinning and inner displacements and each slab's far face, which DFT holds as they are. r²SCAN+rVV10 in our DFT code (PAW, 480 eV, dipole correction) relaxed up to 6 Å on each side of the interface, and the same atoms of each slab alone, for up to three pairs of endings. The values are those of the pair with the highest work of separation less the cost of its two cuts, which is the potential's less what the bare slabs gain in DFT. Band edges are those of the unstrained bulk crystals in HSE06, plus any spin–orbit shift from r²SCAN in VASP, lined up by the atoms' potentials in each slab's middle, and followed to the interface along any field there.", "check_against_measurements": {"summary": "The valence offsets were compared with published measurements on 103 pairs, whatever face was measured, and the conduction offsets on 40, many of them derived from measured gaps. They were 0.91 and 0.93 eV off (root mean square). Half of the valence offsets were within 0.38 eV, but 19 missed by over 1 eV, and the worst by 3.9 eV. Sorted afterwards, those with a face that is said to be made neutral by a partly filled plane, or with a warning of a field, did no better than predicting no change, and those with a gap of over 6 eV were about 1.2 eV off. The work and the dipole are unchecked. About a fifth of the library was added after this comparison: most of its magnets, ordered alloys and semimetals, every crystal of over 24 atoms, and those with Pr, Nd or a noble gas.", "properties": {"valence offset": {"bar": "missed, with a mean error in a change of 0.92 eV, against a bar of 0.35 and 1.76 for predicting no change", "least_change_taken_as_resolved": "0.95 eV"}, "conduction offset": {"bar": "missed, with a mean error in a change of 0.70 eV, against a bar of 0.35 and 1.42 for predicting no change", "least_change_taken_as_resolved": "0.95 eV"}}}, "known_limit": "Where our DFT code holds a lanthanide's 4f shell in the core, it uses pslibrary's PAW files with an added f projector. That projector was set by agreement with VASP, so a repeat in VASP isn't wholly independent. Our DFT code often warns that a k-mesh, which is shifted off Γ, lacks the crystal's symmetry. For 107 bulk crystals with that warning, the HSE06 gaps were within 0.1 eV of VASP's. Its effect on the slabs is untested.", "warnings": ["The 4f electrons of Er are held in the core, as for a trivalent atom, by pslibrary's PAW files with an added f projector that was set by agreement with VASP.", "Nothing tests how far the two crystals would react in time, or whether this interface could be grown. Other faces, endings or oxygen contents can give very different values."], "caution": "Some of these results are doubtful; see the notes after them.", "substrate": {"formula": "KErTe2", "space_group": "R-3m", "lattice_lengths_A": [4.428, 4.428, 24.321], "face": "(10-14)", "cells_in_the_ending": 1, "outer_planes_before_relaxing": "KErTe, Te at 0.3 Å", "on_the_relaxed_bare_face": "each element's outermost atom lies at a depth of 0.0 Å for Te, 0.1 Å for K and 0.5 Å for Er", "hse06_gap_eV": 1.65, "r2scan_rvv10_gap_without_spin_orbit_coupling_eV": 1.6, "spin_orbit_coupling_included": true, "bare_ionisation_energy_eV": 4.56, "bare_electron_affinity_eV": 2.92}, "film": {"formula": "Sr3V2O8", "space_group": "R-3m", "lattice_lengths_A": [5.579, 5.579, 20.135], "face": "(01-12)", "cells_in_the_ending": 1, "outer_planes_before_relaxing": "SrO, O at 0.5 Å, V at 1.2 Å, SrO₂ at 1.9 Å", "on_the_relaxed_bare_face": "each element's outermost atom lies at a depth of 0.0 Å for O, 0.6 Å for Sr and 1.2 Å for V", "note": "The lattice lengths are the unstrained crystal's, and the bare levels the strained film's.", "hse06_gap_eV": 5.23, "r2scan_rvv10_gap_without_spin_orbit_coupling_eV": 4.06, "spin_orbit_coupling_included": true, "bare_ionisation_energy_eV": 7.19, "bare_electron_affinity_eV": 1.96}, "fit": "3 cells of Sr₃V₂O₈(01-12) on 3 of KErTe₂(10-14), with [20-2-1] along [20-2-1], in 127.3 Å² and 267 atoms; the film is strained by +4.6% and −2.3% in the plane and −1.0% along its normal", "values": {"valence_offset_eV": -3.71, "conduction_offset_eV": -0.13, "work_of_separation_J_per_m2": 0.65, "shortest_distance_across_A": 2.17, "interface_dipole_eV": -1.09, "alignment": "between types I and II, as the two conduction edges are nearly level"}, "standard_errors": {}, "definitions": {"valence_offset_eV": "The film's valence edge less the substrate's.", "conduction_offset_eV": "The film's conduction edge less the substrate's.", "work_of_separation_J_per_m2": "The energy to part the interface into two relaxed slabs, with the film still strained.", "shortest_distance_across_A": "The shortest distance between an atom of the substrate and one of the film.", "interface_dipole_eV": "How far joining raises the film's levels against the substrate's, from where a common vacuum level puts them."}, "search": ["the learned potential PET-MAD, with D3's dispersion, relaxed 32 placings, and has a work of separation of 0.70 J/m² for this one", "KErTe₂ ends, before relaxing and in one cell of its face, in KErTe, Te at 0.3 Å", "Sr₃V₂O₈ ends, before relaxing and in one cell of its face, in SrO, O at 0.5 Å, V at 1.2 Å, SrO₂ at 1.9 Å", "the potential has no spin, and was given Y in place of Er"], "other_endings": [], "bonding": "shortest distance across 2.17 Å (O–Er, the film's atom first); contacts within 1.17 times their covalent radii and 0.7 Å of both atoms' shortest: O–Er 1.6 per nm² at 2.17–2.18 Å, O–K 2.4 per nm² at 2.55–3.09 Å, Sr–Te 3.1 per nm² at 3.12–3.73 Å, Sr–Er 0.8 per nm² at 3.94 Å", "structure": {"cell_A": [[0.0, 9.585, 0.0], [-13.285, 0.0, 0.0], [0.0, 0.0, 53.76]], "symbols": "Te K Er Te Te K Er Te Te K Er Te Te K Er Te Te K Er Te Te K Er Te Te K Er Te Te K Er Te Te K Er Te Te K Er Te Te K Er Te Te K Er Te Te K Er Te Te K Er Te Te K Er Te Te K Er Te Te K Er Te Te K Er Te O Sr O V O O Sr O O V O Sr O O Sr O V O O Sr O O V O Sr O O Sr O V O O Sr O O V O Sr O O Sr O V O O Sr O O V O Sr O O Sr O V O O Sr O O V O Sr O O Sr O V O O Sr O O V O Sr O O Sr O V O O Sr O O V O Sr O O Sr O V O O Sr O O V O Sr O O Sr O V O O Sr O O V O Sr O O Sr O V O O Sr O O V O Sr O O Sr O V O O Sr O O V O Sr O O Sr O V O O Sr O O V O Sr O O Sr O V O O Sr O O V O Sr O O Sr O V O O Sr O O V O Sr O O Sr O V O O Sr O O V O Sr O", "substrate_atoms": 72, "positions_from_the_learned_potential_A": [[-8.86, 1.96, 6.67], [-6.64, 8.83, 6.81], [-6.64, 3.94, 7.18], [-4.43, 6.11, 7.06], [-6.65, 4.01, 10.16], [-4.43, 1.35, 10.15], [-4.43, 6.19, 10.17], [-6.64, 8.3, 10.34], [-8.86, 6.12, 13.29], [-6.64, 3.45, 13.46], [-6.64, 8.24, 13.46], [-4.43, 0.77, 13.64], [-6.64, 8.17, 16.53], [-4.43, 5.49, 16.71], [-4.43, 0.7, 16.71], [-6.64, 2.82, 16.88], [-8.89, 0.63, 19.84], [-6.68, 7.58, 20.19], [-6.69, 2.73, 19.97], [-4.42, 4.9, 19.96], [-6.54, 2.73, 23.0], [-8.89, 0.3, 23.86], [-8.83, 4.82, 23.25], [-6.5, 6.74, 23.8], [-4.43, 1.96, 6.67], [-2.21, 8.83, 6.81], [-2.22, 3.94, 7.18], [-0.0, 6.11, 7.06], [-2.22, 4.01, 10.16], [-13.29, 1.35, 10.15], [-0.0, 6.19, 10.17], [-2.22, 8.3, 10.34], [-4.43, 6.12, 13.29], [-2.21, 3.45, 13.46], [-2.21, 8.24, 13.46], [-0.0, 0.77, 13.64], [-2.21, 8.17, 16.53], [-0.0, 5.49, 16.71], [-0.0, 0.7, 16.71], [-2.21, 2.82, 16.88], [-4.42, 0.63, 19.78], [-2.19, 7.58, 19.97], [-2.14, 2.76, 20.03], [-0.04, 4.93, 20.17], [-2.2, 2.73, 23.19], [-4.65, 0.02, 23.21], [-4.31, 4.95, 22.88], [-2.34, 7.14, 23.36], [-13.28, 1.96, 6.67], [-11.07, 8.83, 6.81], [-11.07, 3.94, 7.18], [-8.86, 6.11, 7.06], [-11.07, 4.01, 10.16], [-8.86, 1.35, 10.15], [-8.86, 6.19, 10.17], [-11.07, 8.3, 10.34], [-13.29, 6.12, 13.29], [-11.07, 3.45, 13.46], [-11.07, 8.24, 13.46], [-8.86, 0.77, 13.64], [-11.07, 8.17, 16.53], [-8.86, 5.49, 16.71], [-8.86, 0.7, 16.71], [-11.07, 2.82, 16.88], [-13.26, 0.62, 19.8], [-11.06, 7.53, 19.89], [-11.1, 2.83, 20.05], [-8.83, 4.9, 20.08], [-11.19, 2.82, 23.09], [-13.08, 9.57, 23.26], [-0.11, 5.03, 23.51], [-10.93, 7.01, 23.16], [-4.06, 1.65, 47.09], [-7.01, 2.92, 46.47], [-2.3, 3.7, 46.4], [-3.59, 2.76, 45.9], [-6.88, 0.77, 45.19], [-4.47, 8.82, 44.98], [-4.9, 6.24, 44.84], [-2.92, 1.82, 44.6], [-4.97, 3.66, 45.3], [-5.84, 9.45, 44.18], [-2.23, 4.94, 43.45], [-2.6, 9.35, 43.11], [-5.23, 0.93, 42.97], [-0.98, 1.96, 42.62], [-3.55, 3.1, 42.42], [-8.26, 1.09, 42.13], [-4.72, 6.2, 41.44], [-3.33, 1.01, 40.82], [-5.57, 2.61, 40.83], [-5.75, 9.52, 40.62], [-3.74, 5.25, 40.43], [-1.51, 3.64, 40.43], [-6.78, 3.25, 39.81], [-7.67, 1.97, 39.1], [-3.52, 3.16, 38.85], [-6.06, 4.27, 38.63], [-6.4, 8.57, 38.31], [-4.52, 6.49, 38.09], [-4.81, 1.29, 37.85], [-5.69, 0.01, 37.13], [-4.3, 4.4, 36.51], [-2.11, 2.8, 36.52], [-6.72, 3.32, 36.31], [-4.71, 8.64, 36.12], [-6.91, 0.65, 36.12], [-3.32, 3.44, 35.5], [-4.21, 2.16, 34.79], [-0.06, 3.36, 34.54], [-2.61, 4.47, 34.32], [-2.95, 8.76, 34.0], [-5.5, 0.29, 33.78], [-5.78, 4.69, 33.54], [-6.66, 3.4, 32.82], [-5.27, 7.79, 32.2], [-7.51, 9.39, 32.21], [-3.26, 3.52, 32.0], [-5.68, 2.45, 31.81], [-3.45, 0.84, 31.81], [-4.29, 6.83, 31.19], [-5.21, 5.59, 30.49], [-5.5, 0.32, 30.32], [-7.95, 1.42, 29.99], [-3.96, 2.78, 29.63], [-6.45, 3.69, 29.54], [-2.08, 4.79, 29.01], [-3.19, 3.66, 28.36], [-6.2, 1.91, 27.65], [-4.06, 0.04, 28.04], [-4.54, 7.04, 27.78], [-2.27, 2.52, 27.49], [-4.34, 4.47, 27.39], [-5.27, 0.63, 26.93], [-6.35, 8.96, 26.65], [-2.09, 0.4, 26.13], [-4.42, 1.09, 25.55], [-8.49, 4.85, 47.09], [-11.44, 6.11, 46.47], [-6.72, 6.89, 46.4], [-8.02, 5.95, 45.9], [-11.31, 3.96, 45.19], [-8.9, 2.43, 44.98], [-9.33, 9.44, 44.84], [-7.35, 5.01, 44.6], [-9.4, 6.86, 45.3], [-10.27, 3.06, 44.18], [-6.66, 8.13, 43.45], [-7.03, 2.96, 43.11], [-9.66, 4.12, 42.97], [-5.41, 5.15, 42.62], [-7.98, 6.3, 42.42], [-12.69, 4.28, 42.13], [-9.15, 9.4, 41.44], [-7.76, 4.21, 40.82], [-10.0, 5.8, 40.83], [-10.18, 3.13, 40.62], [-8.17, 8.44, 40.43], [-5.94, 6.84, 40.43], [-11.21, 6.44, 39.81], [-12.1, 5.16, 39.1], [-7.95, 6.36, 38.85], [-10.49, 7.47, 38.63], [-10.83, 2.18, 38.31], [-8.95, 0.1, 38.09], [-9.24, 4.49, 37.85], [-10.12, 3.2, 37.13], [-8.73, 7.6, 36.51], [-6.54, 6.0, 36.52], [-11.15, 6.52, 36.31], [-9.14, 2.25, 36.12], [-11.34, 3.84, 36.12], [-7.75, 6.64, 35.5], [-8.64, 5.36, 34.79], [-4.49, 6.55, 34.54], [-7.03, 7.66, 34.32], [-7.38, 2.37, 34.0], [-9.92, 3.49, 33.78], [-10.21, 7.88, 33.54], [-11.09, 6.6, 32.82], [-9.7, 1.4, 32.2], [-11.94, 3.0, 32.21], [-7.69, 6.71, 32.0], [-10.11, 5.64, 31.81], [-7.88, 4.04, 31.81], [-8.72, 0.44, 31.19], [-9.66, 8.79, 30.49], [-9.91, 3.54, 30.22], [-12.37, 4.62, 29.99], [-8.54, 5.78, 29.71], [-10.96, 6.99, 29.61], [-6.83, 7.98, 29.35], [-7.73, 6.74, 28.56], [-10.99, 4.31, 27.11], [-8.54, 3.39, 27.96], [-8.62, 0.36, 27.82], [-6.66, 5.73, 27.71], [-8.96, 7.4, 27.57], [-9.59, 3.44, 26.63], [-9.72, 1.84, 26.13], [-6.38, 3.9, 26.13], [-8.79, 4.41, 25.39], [-12.92, 8.04, 47.09], [-2.58, 9.31, 46.47], [-11.15, 0.5, 46.4], [-12.44, 9.15, 45.9], [-2.45, 7.16, 45.19], [-0.04, 5.62, 44.98], [-0.48, 3.05, 44.84], [-11.78, 8.21, 44.6], [-0.54, 0.47, 45.3], [-1.41, 6.25, 44.18], [-11.09, 1.74, 43.45], [-11.46, 6.15, 43.11], [-0.8, 7.32, 42.97], [-9.84, 8.35, 42.62], [-12.41, 9.49, 42.42], [-3.84, 7.48, 42.13], [-0.29, 3.01, 41.44], [-12.19, 7.4, 40.82], [-1.14, 9.0, 40.83], [-1.32, 6.32, 40.62], [-12.59, 2.06, 40.43], [-10.37, 0.45, 40.43], [-2.35, 0.05, 39.81], [-3.24, 8.36, 39.1], [-12.38, 9.55, 38.85], [-1.63, 1.08, 38.63], [-1.98, 5.37, 38.31], [-0.1, 3.29, 38.09], [-0.38, 7.68, 37.85], [-1.26, 6.4, 37.13], [-13.16, 1.21, 36.51], [-10.97, 9.19, 36.52], [-2.29, 0.13, 36.31], [-0.28, 5.45, 36.12], [-2.48, 7.04, 36.12], [-12.18, 0.25, 35.5], [-13.07, 8.55, 34.79], [-8.92, 0.16, 34.54], [-11.46, 1.27, 34.32], [-11.8, 5.57, 34.0], [-1.07, 6.68, 33.78], [-1.35, 1.49, 33.54], [-2.23, 0.21, 32.82], [-0.85, 4.6, 32.2], [-3.08, 6.19, 32.21], [-12.12, 0.32, 32.0], [-1.25, 8.84, 31.81], [-12.31, 7.23, 31.81], [-13.15, 3.64, 31.19], [-0.79, 2.4, 30.49], [-1.07, 6.72, 30.2], [-3.5, 7.78, 29.98], [-12.88, 9.03, 29.65], [-2.06, 0.59, 29.57], [-11.22, 1.68, 29.15], [-12.1, 0.4, 28.44], [-2.2, 7.5, 27.08], [-12.98, 6.57, 27.94], [-13.27, 3.66, 27.8], [-11.03, 8.94, 27.63], [-0.09, 1.05, 27.49], [-0.69, 6.89, 26.56], [-0.39, 5.37, 25.63], [-10.91, 6.76, 26.3], [-13.25, 8.13, 25.73]], "relaxed_positions_A": [[-8.86, 1.96, 6.67], [-6.64, 8.83, 6.81], [-6.64, 3.94, 7.18], [-4.43, 6.11, 7.06], [-6.65, 4.01, 10.16], [-4.43, 1.35, 10.15], [-4.43, 6.19, 10.17], [-6.64, 8.3, 10.34], [-8.86, 6.12, 13.29], [-6.64, 3.45, 13.46], [-6.64, 8.24, 13.46], [-4.43, 0.77, 13.64], [-6.64, 8.17, 16.53], [-4.43, 5.49, 16.71], [-4.43, 0.7, 16.71], [-6.64, 2.82, 16.88], [-8.9, 0.66, 19.84], [-6.7, 7.58, 20.11], [-6.7, 2.73, 19.91], [-4.44, 4.88, 19.95], [-6.56, 2.74, 22.97], [-8.96, 0.3, 23.6], [-8.87, 4.78, 23.2], [-6.55, 6.71, 23.78], [-4.43, 1.96, 6.67], [-2.21, 8.83, 6.81], [-2.22, 3.94, 7.18], [-0.0, 6.11, 7.06], [-2.22, 4.01, 10.16], [-13.29, 1.35, 10.15], [-0.0, 6.19, 10.17], [-2.22, 8.3, 10.34], [-4.43, 6.12, 13.29], [-2.21, 3.45, 13.46], [-2.21, 8.24, 13.46], [0.0, 0.77, 13.64], [-2.21, 8.17, 16.53], [0.0, 5.49, 16.71], [0.0, 0.7, 16.71], [-2.21, 2.82, 16.88], [-4.43, 0.66, 19.76], [-2.21, 7.59, 19.94], [-2.16, 2.75, 19.96], [-0.06, 4.92, 20.17], [-2.23, 2.77, 23.18], [-4.67, 0.0, 23.11], [-4.35, 4.94, 22.83], [-2.37, 7.11, 23.36], [-13.28, 1.96, 6.67], [-11.07, 8.83, 6.81], [-11.07, 3.94, 7.18], [-8.86, 6.11, 7.06], [-11.07, 4.01, 10.16], [-8.86, 1.35, 10.15], [-8.86, 6.19, 10.17], [-11.07, 8.3, 10.34], [-13.29, 6.12, 13.29], [-11.07, 3.45, 13.46], [-11.07, 8.24, 13.46], [-8.86, 0.77, 13.64], [-11.07, 8.17, 16.53], [-8.86, 5.49, 16.71], [-8.86, 0.7, 16.71], [-11.07, 2.82, 16.88], [-13.28, 0.65, 19.78], [-11.07, 7.53, 19.84], [-11.12, 2.83, 20.0], [-8.84, 4.86, 20.08], [-11.24, 2.85, 23.07], [-13.1, 9.55, 23.17], [-0.13, 5.03, 23.44], [-10.95, 6.97, 23.11], [-4.05, 1.61, 47.04], [-6.99, 2.87, 46.42], [-2.28, 3.65, 46.34], [-3.57, 2.71, 45.84], [-6.86, 0.72, 45.13], [-4.45, 8.77, 44.93], [-4.89, 6.19, 44.78], [-2.9, 1.77, 44.54], [-4.95, 3.62, 45.25], [-5.82, 9.4, 44.13], [-2.22, 4.89, 43.39], [-2.58, 9.3, 43.05], [-5.22, 0.88, 42.92], [-0.96, 1.91, 42.56], [-3.54, 3.06, 42.37], [-8.24, 1.04, 42.08], [-4.7, 6.16, 41.39], [-3.31, 0.96, 40.77], [-5.55, 2.56, 40.77], [-5.73, 9.47, 40.57], [-3.72, 5.2, 40.37], [-1.49, 3.6, 40.37], [-6.76, 3.2, 39.76], [-7.65, 1.92, 39.04], [-3.5, 3.11, 38.79], [-6.04, 4.22, 38.58], [-6.39, 8.52, 38.25], [-4.51, 6.44, 38.04], [-4.79, 1.25, 37.8], [-5.67, -0.04, 37.08], [-4.28, 4.35, 36.46], [-2.09, 2.76, 36.46], [-6.7, 3.28, 36.26], [-4.69, 8.59, 36.06], [-6.89, 0.6, 36.06], [-3.3, 3.4, 35.45], [-4.19, 2.12, 34.73], [-0.04, 3.31, 34.48], [-2.59, 4.42, 34.27], [-2.93, 8.72, 33.94], [-5.48, 0.25, 33.73], [-5.76, 4.64, 33.49], [-6.64, 3.35, 32.77], [-5.26, 7.75, 32.15], [-7.49, 9.34, 32.15], [-3.24, 3.47, 31.95], [-5.66, 2.4, 31.75], [-3.43, 0.8, 31.75], [-4.28, 6.79, 31.13], [-5.18, 5.52, 30.47], [-5.48, 0.27, 30.25], [-7.92, 1.36, 29.93], [-3.93, 2.73, 29.59], [-6.4, 3.65, 29.45], [-2.04, 4.74, 28.95], [-3.17, 3.62, 28.31], [-6.13, 1.93, 27.54], [-4.05, 0.03, 28.05], [-4.51, 7.02, 27.7], [-2.27, 2.49, 27.42], [-4.33, 4.45, 27.38], [-5.25, 0.59, 26.9], [-6.35, 8.91, 26.74], [-2.04, 0.37, 26.02], [-4.39, 0.89, 25.48], [-8.47, 4.8, 47.04], [-11.42, 6.06, 46.42], [-6.71, 6.85, 46.34], [-8.0, 5.9, 45.84], [-11.29, 3.91, 45.13], [-8.88, 2.38, 44.93], [-9.31, 9.39, 44.78], [-7.33, 4.97, 44.54], [-9.38, 6.81, 45.25], [-10.25, 3.01, 44.13], [-6.64, 8.09, 43.39], [-7.01, 2.91, 43.05], [-9.64, 4.07, 42.92], [-5.39, 5.11, 42.56], [-7.96, 6.25, 42.37], [-12.67, 4.24, 42.08], [-9.13, 9.35, 41.39], [-7.74, 4.16, 40.77], [-9.98, 5.75, 40.77], [-10.16, 3.08, 40.57], [-8.15, 8.4, 40.37], [-5.92, 6.79, 40.37], [-11.19, 6.39, 39.76], [-12.08, 5.11, 39.04], [-7.93, 6.31, 38.79], [-10.47, 7.42, 38.58], [-10.81, 2.13, 38.25], [-8.93, 0.05, 38.04], [-9.22, 4.44, 37.8], [-10.1, 3.16, 37.08], [-8.71, 7.55, 36.46], [-6.52, 5.95, 36.46], [-11.13, 6.47, 36.26], [-9.12, 2.2, 36.06], [-11.32, 3.79, 36.06], [-7.73, 6.59, 35.45], [-8.62, 5.31, 34.73], [-4.47, 6.51, 34.48], [-7.02, 7.62, 34.27], [-7.36, 2.33, 33.94], [-9.91, 3.44, 33.73], [-10.19, 7.83, 33.49], [-11.07, 6.55, 32.77], [-9.68, 1.36, 32.15], [-11.92, 2.95, 32.15], [-7.67, 6.67, 31.95], [-10.09, 5.6, 31.75], [-7.86, 3.99, 31.75], [-8.7, 0.4, 31.13], [-9.65, 8.74, 30.47], [-9.9, 3.5, 30.11], [-12.36, 4.57, 29.93], [-8.53, 5.72, 29.66], [-10.93, 6.94, 29.52], [-6.82, 7.9, 29.41], [-7.71, 6.71, 28.55], [-10.91, 4.34, 27.24], [-8.45, 3.35, 27.9], [-8.62, 0.36, 27.74], [-6.64, 5.71, 27.69], [-8.94, 7.39, 27.58], [-9.57, 3.45, 26.62], [-9.79, 1.86, 26.14], [-6.39, 3.94, 26.05], [-8.84, 4.42, 25.35], [-12.9, 8.0, 47.04], [-2.56, 9.26, 46.42], [-11.13, 0.46, 46.34], [-12.43, 9.1, 45.84], [-2.43, 7.11, 45.13], [-0.02, 5.58, 44.93], [-0.46, 3.0, 44.78], [-11.76, 8.16, 44.54], [-0.52, 0.42, 45.25], [-1.39, 6.2, 44.13], [-11.07, 1.7, 43.39], [-11.44, 6.11, 43.05], [-0.79, 7.27, 42.92], [-9.82, 8.3, 42.56], [-12.39, 9.45, 42.37], [-3.82, 7.43, 42.08], [-0.27, 2.96, 41.39], [-12.17, 7.35, 40.77], [-1.12, 8.95, 40.77], [-1.3, 6.27, 40.57], [-12.58, 2.01, 40.37], [-10.35, 0.4, 40.37], [-2.33, 0.0, 39.76], [-3.22, 8.31, 39.04], [-12.36, 9.5, 38.79], [-1.62, 1.03, 38.58], [-1.96, 5.32, 38.25], [-0.08, 3.25, 38.04], [-0.37, 7.64, 37.8], [-1.24, 6.35, 37.08], [-13.14, 1.16, 36.46], [-10.95, 9.15, 36.46], [-2.27, 0.08, 36.26], [-0.26, 5.4, 36.06], [-2.46, 6.99, 36.06], [-12.16, 0.2, 35.45], [-13.05, 8.51, 34.73], [-8.9, 0.12, 34.48], [-11.44, 1.23, 34.27], [-11.79, 5.52, 33.94], [-1.05, 6.64, 33.73], [-1.34, 1.44, 33.49], [-2.22, 0.16, 32.77], [-0.83, 4.55, 32.15], [-3.06, 6.15, 32.15], [-12.1, 0.28, 31.95], [-1.23, 8.79, 31.75], [-12.29, 7.19, 31.75], [-13.13, 3.59, 31.13], [-0.78, 2.34, 30.48], [-1.05, 6.7, 30.08], [-3.49, 7.73, 29.92], [-12.87, 8.97, 29.61], [-2.03, 0.57, 29.47], [-11.19, 1.59, 29.17], [-12.09, 0.35, 28.4], [-2.12, 7.5, 27.1], [-12.92, 6.53, 27.88], [-13.24, 3.66, 27.69], [-11.02, 8.9, 27.58], [-0.08, 1.04, 27.48], [-0.64, 6.87, 26.51], [-0.32, 5.35, 25.58], [-10.84, 6.72, 26.22], [-13.2, 8.13, 25.7]], "largest_force_eV_per_A": 0.075}, "notes_on_the_results": {"warnings": ["The joined cell has rearranged, moving an atom of O in Sr₃V₂O₈ by 1.5 Å, and another search could end elsewhere."]}, "run_times": ["structure search with the learned potential PET-MAD and D3 (267 atoms): 1,064 s on 16 vCPUs (AMD EPYC).", "r²SCAN+rVV10 potentials and edges of a bulk crystal in our DFT code, 2 runs (4 to 13 atoms): 7 to 11 s each on 16 vCPUs (AMD EPYC).", "HSE06 band edges of a bulk crystal in our DFT code (4 atoms): 27 s on 16 vCPUs (AMD EPYC).", "HSE06 band edges of a bulk crystal in our DFT code (13 atoms): 22 s on 16 vCPUs (AMD EPYC).", "r²SCAN+rVV10 relaxation of a slab in our DFT code, 3 runs (72 to 267 atoms): 71 to 1,786 s each on 16 vCPUs (AMD EPYC, Intel Xeon).", "r²SCAN+rVV10 single point of a slab in our DFT code, 3 runs (72 to 267 atoms): 44 to 439 s each on 16 vCPUs (AMD EPYC)."]}